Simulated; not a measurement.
{"material": "Cmc2₁ BaZnF₄(010) on Pnma SrHfO₃(001)", "family": "junctions of semiconductors and insulators", "design": {"substrate": "SrHfO3", "film": "BaZnF4", "fit": 1}, "method": "One abrupt interface between two stoichiometric slabs in vacuum, at 0 K, with the film strained to the substrate. Indices are on the axes of each space group's standard setting. Each crystal was relaxed beforehand in r²SCAN+rVV10 in VASP. The learned potential PET-MAD ranked its faces and endings, and with D3 chose the arrangement, and but for magnetic metals and some other magnets set the film's thinning and inner displacements and each slab's far face, which DFT holds as they are. r²SCAN+rVV10 in our DFT code (PAW, 480 eV, dipole correction) relaxed up to 6 Å on each side of the interface, and the same atoms of each slab alone, for up to three pairs of endings. The values are those of the pair with the highest work of separation less the cost of its two cuts, which is the potential's less what the bare slabs gain in DFT. Band edges are those of the unstrained bulk crystals in HSE06, plus any spin–orbit shift from r²SCAN in VASP, lined up by the atoms' potentials in each slab's middle, and followed to the interface along any field there.", "check_against_measurements": {"summary": "The valence offsets were compared with published measurements on 103 pairs, whatever face was measured, and the conduction offsets on 40, many of them derived from measured gaps. They were 0.91 and 0.93 eV off (root mean square). Half of the valence offsets were within 0.38 eV, but 19 missed by over 1 eV, and the worst by 3.9 eV. Sorted afterwards, those with a face that is said to be made neutral by a partly filled plane, or with a warning of a field, did no better than predicting no change, and those with a gap of over 6 eV were about 1.2 eV off. The work and the dipole are unchecked. About a fifth of the library was added after this comparison: most of its magnets, ordered alloys and semimetals, every crystal of over 24 atoms, and those with Pr, Nd or a noble gas.", "properties": {"valence offset": {"bar": "missed, with a mean error in a change of 0.92 eV, against a bar of 0.35 and 1.76 for predicting no change", "least_change_taken_as_resolved": "0.95 eV"}, "conduction offset": {"bar": "missed, with a mean error in a change of 0.70 eV, against a bar of 0.35 and 1.42 for predicting no change", "least_change_taken_as_resolved": "0.95 eV"}}}, "known_limit": "Our DFT code often warns that a k-mesh, which is shifted off Γ, lacks the crystal's symmetry. For 107 bulk crystals with that warning, the HSE06 gaps were within 0.1 eV of VASP's. Its effect on the slabs is untested.", "warnings": ["Nothing tests how far the two crystals would react in time, or whether this interface could be grown. Other faces, endings or oxygen contents can give very different values."], "caution": "Some of these results are doubtful; see the notes after them.", "substrate": {"formula": "SrHfO3", "space_group": "Pnma", "lattice_lengths_A": [5.779, 8.146, 5.761], "face": "(001)", "cells_in_the_ending": 1, "outer_planes_before_relaxing": "O, O at 0.4 Å, O at 1.2 Å, Sr₂Hf₂ at 1.6 Å (the cut goes through a plane of O₂, and leaves it partly filled, with O)", "on_the_relaxed_bare_face": "each element's outermost atom lies at a depth of 0.0 Å for O, 0.9 Å for Sr and 1.0 Å for Hf", "hse06_gap_eV": 5.74, "r2scan_rvv10_gap_without_spin_orbit_coupling_eV": 4.77, "spin_orbit_coupling_included": true, "bare_ionisation_energy_eV": 7.42, "bare_electron_affinity_eV": 1.68}, "film": {"formula": "BaZnF4", "space_group": "Cmc2_1", "lattice_lengths_A": [4.213, 14.326, 5.765], "face": "(010)", "cells_in_the_ending": 1, "outer_planes_before_relaxing": "F, F at 0.4 Å, Ba at 0.8 Å, ZnF at 1.7 Å", "on_the_relaxed_bare_face": "each element's outermost atom lies at a depth of 0.0 Å for F, 0.9 Å for Ba and 1.4 Å for Zn", "note": "The lattice lengths are the unstrained crystal's, and the bare levels the strained film's.", "hse06_gap_eV": 7.17, "r2scan_rvv10_gap_without_spin_orbit_coupling_eV": 5.39, "spin_orbit_coupling_included": true, "bare_ionisation_energy_eV": 9.22, "bare_electron_affinity_eV": 2.05}, "fit": "2 cells of BaZnF₄(010) on 1 of SrHfO₃(001), with [001] along [100], in 47.1 Å² and 142 atoms; the film is strained by +0.2% and −3.3% in the plane and +1.8% along its normal", "values": {"valence_offset_eV": -2.13, "conduction_offset_eV": -0.7, "work_of_separation_J_per_m2": 1.44, "shortest_distance_across_A": 1.88, "interface_dipole_eV": -0.33, "alignment": "staggered (type II), with the lower conduction edge in BaZnF₄ and the higher valence edge in SrHfO₃"}, "standard_errors": {}, "definitions": {"valence_offset_eV": "The film's valence edge less the substrate's.", "conduction_offset_eV": "The film's conduction edge less the substrate's.", "work_of_separation_J_per_m2": "The energy to part the interface into two relaxed slabs, with the film still strained.", "shortest_distance_across_A": "The shortest distance between an atom of the substrate and one of the film.", "interface_dipole_eV": "How far joining raises the film's levels against the substrate's, from where a common vacuum level puts them."}, "search": ["the learned potential PET-MAD, with D3's dispersion, relaxed 32 placings of 2 pairs of endings, and has a work of separation of 1.09 J/m² for this one", "SrHfO₃ ends, before relaxing and in one cell of its face, in O, O at 0.4 Å, O at 1.2 Å, Sr₂Hf₂ at 1.6 Å (the cut goes through a plane of O₂, and leaves it partly filled, with O)", "BaZnF₄ ends, before relaxing and in one cell of its face, in F, F at 0.4 Å, Ba at 0.8 Å, ZnF at 1.7 Å"], "other_endings": ["in the same DFT with SrHfO₃ ending in O₂, O at 0.9 Å, Sr₂Hf₂ at 1.3 Å, O at 1.7 Å, which ranks 0.41 J/m² behind: valence offset −3.94 eV, conduction offset −2.52 eV, dipole −1.89 eV and work of separation 0.90 J/m², with a bare ionisation energy of 7.17 eV for SrHfO₃ and F–Hf nearest across (its joined cell's furthest atom, of F, moved 2.60 Å; less sure, for a rearranged joined cell and the start of a reaction or of mixing)"], "bonding": "shortest distance across 1.88 Å (Zn–O, the film's atom first); contacts within 1.17 times their covalent radii and 0.7 Å of both atoms' shortest: Zn–O 4.2 per nm² at 1.88–1.98 Å, F–Hf 4.2 per nm² at 2.12–2.17 Å, F–Sr 10.6 per nm² at 2.40–2.85 Å, Ba–O 2.1 per nm² at 2.71 Å", "structure": {"cell_A": [[5.779, 0.0, 0.0], [0.0, 8.146, 0.0], [0.0, 0.0, 53.76]], "symbols": "O O O Sr Hf Hf Sr O O O O O O Sr Hf Hf Sr O O O O O O Sr Hf Hf Sr O O O O O O Sr Hf Hf Sr O O O O O O Sr Hf Hf Sr O O O O O O Sr Hf Hf Sr O O O O O O Sr Hf Hf Sr O O O F F Ba Zn F F F F Zn Ba F F F F Ba Zn F F F F Zn Ba F F F F Ba Zn F F F F Zn Ba F F F F Ba Zn F F F F Zn Ba F F F F Ba Zn F F F F Zn Ba F F F F Ba Zn F F F F Zn Ba F F", "substrate_atoms": 70, "positions_from_the_learned_potential_A": [[3.83, 0.05, 6.51], [1.87, 3.99, 6.62], [0.08, 6.12, 7.21], [2.91, 2.06, 7.54], [5.47, 8.09, 7.55], [0.22, 4.11, 7.63], [2.81, 6.14, 7.44], [5.69, 2.03, 7.7], [4.09, 4.31, 8.73], [4.41, 7.78, 9.13], [1.13, 4.25, 9.35], [1.47, 7.96, 8.93], [2.85, 2.04, 10.07], [5.72, 6.14, 10.46], [2.87, 0.0, 10.45], [2.93, 4.07, 10.43], [0.11, 2.03, 10.44], [2.87, 6.1, 10.84], [4.52, 3.78, 11.72], [4.52, 0.29, 11.72], [1.63, 3.78, 12.08], [1.63, 0.29, 12.08], [0.08, 6.11, 12.94], [3.03, 2.04, 13.31], [0.0, 0.0, 13.34], [0.0, 4.07, 13.34], [2.75, 6.11, 13.37], [5.7, 2.04, 13.73], [4.15, 4.36, 14.6], [4.15, 7.85, 14.6], [1.26, 4.36, 14.96], [1.26, 7.85, 14.96], [2.81, 2.04, 15.83], [5.64, 6.11, 16.19], [2.89, 0.0, 16.22], [2.89, 4.07, 16.22], [0.14, 2.04, 16.25], [2.97, 6.11, 16.61], [4.52, 3.78, 17.48], [4.52, 0.29, 17.48], [1.63, 3.78, 17.84], [1.63, 0.29, 17.84], [0.08, 6.11, 18.71], [3.03, 2.04, 19.07], [0.0, 0.0, 19.1], [0.0, 4.07, 19.1], [2.75, 6.11, 19.13], [5.7, 2.04, 19.49], [4.15, 4.36, 20.36], [4.15, 7.85, 20.36], [1.27, 4.37, 20.7], [1.33, 7.79, 20.59], [2.74, 2.03, 21.66], [5.68, 6.09, 22.03], [2.86, 8.1, 21.98], [2.87, 4.08, 21.99], [0.05, 1.97, 22.08], [3.06, 6.11, 22.3], [4.61, 3.86, 23.13], [4.19, 0.29, 23.52], [1.69, 4.08, 23.68], [1.23, 8.13, 23.23], [5.45, 6.13, 24.61], [2.81, 1.95, 24.83], [0.12, 8.13, 24.87], [5.64, 4.03, 24.85], [2.9, 5.95, 24.86], [0.29, 2.05, 24.74], [3.99, 3.79, 25.89], [1.75, 7.8, 25.94], [4.09, 1.66, 47.25], [1.17, 1.66, 46.86], [5.5, 3.69, 46.31], [2.79, 1.66, 45.79], [2.83, 3.7, 45.53], [4.61, 1.66, 44.7], [1.8, 1.66, 44.02], [0.02, 3.7, 43.3], [5.76, 1.66, 43.09], [2.66, 3.69, 42.26], [4.22, 1.67, 41.89], [1.15, 1.65, 41.48], [4.04, 7.76, 40.01], [1.33, 3.7, 39.6], [5.55, 1.66, 39.23], [2.86, 3.69, 38.38], [2.91, 1.65, 38.21], [4.74, 3.68, 37.52], [1.85, 7.76, 36.68], [0.02, 1.65, 35.99], [5.75, 7.76, 35.82], [2.66, 1.66, 34.96], [4.22, 3.7, 34.6], [1.15, 3.68, 34.18], [4.04, 1.65, 32.72], [1.33, 1.67, 32.31], [5.57, 3.7, 31.97], [2.84, 1.68, 31.14], [2.92, 3.71, 31.02], [4.3, 1.63, 29.67], [1.46, 1.72, 29.71], [0.12, 7.74, 28.73], [0.04, 1.64, 28.23], [2.78, 7.94, 28.22], [4.68, 0.84, 26.71], [1.65, 2.01, 27.16], [4.09, 5.73, 47.25], [1.17, 5.73, 46.86], [5.5, 7.77, 46.31], [2.79, 5.73, 45.79], [2.83, 7.77, 45.53], [4.61, 5.73, 44.7], [1.8, 5.73, 44.02], [0.02, 7.77, 43.3], [5.76, 5.73, 43.09], [2.66, 7.77, 42.26], [4.22, 5.74, 41.89], [1.15, 5.72, 41.48], [4.04, 3.69, 40.01], [1.33, 7.78, 39.6], [5.55, 5.73, 39.23], [2.86, 7.76, 38.38], [2.91, 5.73, 38.21], [4.74, 7.76, 37.52], [1.85, 3.69, 36.68], [0.02, 5.73, 35.99], [5.75, 3.69, 35.82], [2.66, 5.73, 34.96], [4.22, 7.78, 34.6], [1.15, 7.76, 34.18], [4.04, 5.73, 32.72], [1.33, 5.74, 32.31], [5.57, 7.77, 31.97], [2.87, 5.75, 31.13], [2.88, 7.77, 31.02], [4.59, 5.72, 30.05], [1.71, 5.72, 29.41], [5.67, 3.66, 28.68], [0.03, 5.7, 28.27], [3.04, 3.79, 28.21], [4.17, 6.05, 27.32], [1.07, 4.88, 26.64]], "relaxed_positions_A": [[3.83, 0.05, 6.51], [1.87, 3.99, 6.62], [0.08, 6.12, 7.21], [2.91, 2.06, 7.54], [5.47, 8.09, 7.55], [0.22, 4.11, 7.63], [2.81, 6.14, 7.44], [5.69, 2.03, 7.7], [4.09, 4.31, 8.73], [4.41, 7.78, 9.13], [1.13, 4.25, 9.35], [1.47, 7.96, 8.93], [2.85, 2.04, 10.07], [5.72, 6.14, 10.46], [2.87, 0.0, 10.45], [2.93, 4.07, 10.43], [0.11, 2.03, 10.44], [2.87, 6.1, 10.84], [4.52, 3.78, 11.72], [4.52, 0.29, 11.72], [1.63, 3.78, 12.08], [1.63, 0.29, 12.08], [0.08, 6.11, 12.94], [3.03, 2.04, 13.31], [0.0, 0.0, 13.34], [0.0, 4.07, 13.34], [2.75, 6.11, 13.37], [5.7, 2.04, 13.73], [4.15, 4.36, 14.6], [4.15, 7.85, 14.6], [1.26, 4.36, 14.96], [1.26, 7.85, 14.96], [2.81, 2.04, 15.83], [5.64, 6.11, 16.19], [2.89, 0.0, 16.22], [2.89, 4.07, 16.22], [0.14, 2.04, 16.25], [2.97, 6.11, 16.61], [4.52, 3.78, 17.48], [4.52, 0.29, 17.48], [1.63, 3.78, 17.84], [1.63, 0.29, 17.84], [0.08, 6.11, 18.71], [3.03, 2.04, 19.07], [0.0, 0.0, 19.1], [0.0, 4.07, 19.1], [2.75, 6.11, 19.13], [5.7, 2.04, 19.49], [4.15, 4.36, 20.36], [4.15, 7.85, 20.36], [1.28, 4.38, 20.71], [1.28, 7.84, 20.72], [2.76, 2.03, 21.6], [5.65, 6.08, 21.95], [2.92, 8.14, 21.98], [2.88, 4.08, 22.0], [0.16, 2.02, 21.96], [3.02, 6.11, 22.41], [4.56, 3.69, 23.18], [4.51, 0.38, 23.25], [1.6, 3.86, 23.61], [1.57, 8.39, 23.56], [5.54, 6.11, 24.47], [2.96, 2.06, 24.78], [0.06, 8.12, 24.84], [5.62, 4.08, 24.87], [2.87, 6.07, 25.0], [0.15, 2.02, 25.46], [3.94, 4.05, 25.85], [1.28, 7.55, 26.37], [3.57, 1.98, 47.41], [0.65, 1.97, 47.02], [4.97, 4.01, 46.47], [2.26, 1.98, 45.95], [2.3, 4.01, 45.69], [4.08, 1.97, 44.86], [1.27, 1.98, 44.18], [-0.51, 4.01, 43.46], [5.23, 1.97, 43.25], [2.13, 4.01, 42.42], [3.69, 1.98, 42.05], [0.62, 1.96, 41.64], [3.51, 8.08, 40.17], [0.8, 4.02, 39.76], [5.02, 1.98, 39.39], [2.34, 4.01, 38.54], [2.38, 1.97, 38.37], [4.21, 4.0, 37.68], [1.32, 8.08, 36.84], [-0.51, 1.97, 36.15], [5.23, 8.08, 35.98], [2.13, 1.97, 35.13], [3.69, 4.02, 34.76], [0.62, 4.0, 34.35], [3.51, 1.97, 32.88], [0.8, 1.98, 32.47], [5.04, 4.01, 32.08], [2.33, 2.0, 31.28], [2.33, 4.07, 31.17], [4.12, 1.95, 30.33], [1.54, 1.99, 29.52], [-0.19, 8.45, 28.43], [0.35, 1.92, 27.43], [3.01, 8.17, 28.53], [4.01, 0.05, 25.92], [2.34, 2.0, 27.1], [3.57, 6.05, 47.41], [0.65, 6.05, 47.02], [4.97, 8.08, 46.47], [2.26, 6.05, 45.95], [2.3, 8.09, 45.69], [4.08, 6.04, 44.86], [1.27, 6.05, 44.18], [-0.51, 8.09, 43.46], [5.23, 6.05, 43.25], [2.13, 8.08, 42.42], [3.69, 6.06, 42.05], [0.62, 6.04, 41.64], [3.51, 4.01, 40.17], [0.8, 8.09, 39.76], [5.02, 6.05, 39.39], [2.34, 8.08, 38.54], [2.38, 6.04, 38.37], [4.21, 8.07, 37.68], [1.32, 4.01, 36.84], [-0.51, 6.04, 36.15], [5.23, 4.0, 35.98], [2.13, 6.05, 35.13], [3.69, 8.09, 34.76], [0.62, 8.07, 34.35], [3.51, 6.04, 32.88], [0.8, 6.06, 32.47], [5.03, 8.1, 32.09], [2.32, 6.06, 31.25], [2.28, 8.05, 31.2], [4.07, 6.09, 30.27], [1.39, 6.08, 29.23], [5.55, 3.48, 28.35], [0.31, 6.45, 27.56], [3.07, 4.04, 28.41], [4.23, 6.14, 27.51], [1.15, 4.76, 26.47]], "largest_force_eV_per_A": 0.069}, "notes_on_the_results": {"warnings": ["SrHfO₃'s bare levels, and so the dipole, are those of its partly filled plane, and may be far from a real surface's. So may the line-up, where the crystals hardly bond.", "The joined cell has rearranged, moving an atom of F in BaZnF₄ by 2.5 Å, and another search could end elsewhere.", "The crystals have begun to react or mix, and the values include that. These atoms have lost at least half of their shortest bonds to their own crystal, and are bonded to the other: 1 F of BaZnF₄ (from Zn to Hf)."]}, "run_times": ["structure search with the learned potential PET-MAD and D3 (142 atoms): 478 s on 16 vCPUs (AMD EPYC).", "r²SCAN+rVV10 potentials and edges of a bulk crystal in our DFT code, 2 runs (12 to 20 atoms): 6 to 13 s each on 16 vCPUs (AMD EPYC).", "HSE06 band edges of a bulk crystal in our DFT code (20 atoms): 32 s on 60 vCPUs (AMD EPYC).", "HSE06 band edges of a bulk crystal in our DFT code (12 atoms): 31 s on 16 vCPUs (Intel Xeon).", "r²SCAN+rVV10 relaxation of a slab in our DFT code, 5 runs (70 to 142 atoms): 64 to 2,138 s each on 16 vCPUs (Intel Xeon).", "r²SCAN+rVV10 single point of a slab in our DFT code, 5 runs (70 to 142 atoms): 52 to 355 s each on 16 vCPUs (AMD EPYC, Intel Xeon)."]}